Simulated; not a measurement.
{"formula": "La2YTaO7", "space_group": "Cmcm", "property": "band gap", "method": {"name": "HSE06, without phonons or spin–orbit coupling, but for the values that name the coupling", "program": "dft"}, "notes": ["HSE06's band edges were sought on its k-mesh, at points where the ground state's bands lie at or near their edges, and where its own levels pointed to a narrower gap. So a place that symmetry doesn't fix is usually taken from those bands, and is only rough.", "The change that spin–orbit coupling makes to the gap is from HSE06 made self-consistent with it.", "Coordinates of k are in the reciprocal axes of the conventional cell."], "structure": {"cell": {"a": 7.59, "b": 11.022, "c": 7.685}, "sites": [["La", "8g", 0.2345, 0.2666, 0.25], ["Y", "4a", 0, 0, 0], ["Ta", "4b", 0, 0.5, 0], ["O", "4c", 0, 0.1272, 0.25], ["O", "4c", 0, 0.4479, 0.25], ["O", "4c", 0, 0.88, 0.25], ["O", "16h", 0.1932, 0.3803, 0.5274]], "relaxed_in": "r²SCAN", "starting_structure": "a guess, made by putting other elements into another crystal's structure, and relaxing or resizing it with learned potentials"}, "values": {"band_gap_eV": 5.0, "gap_type": "indirect", "valence_top_at": "zone-boundary point k = (0, 1, 0)", "conduction_bottom_at": "zone-boundary point k = (0.5, 0.5, 0)", "least_direct_gap_eV": 5.13, "least_direct_gap_at": "near k = (0.3, 0, 0)", "band_gap_with_spin_orbit_eV": 4.91, "least_direct_gap_with_spin_orbit_eV": 5.06}, "ground_state": {"method": "r²SCAN", "program": "dft", "energy_above_hull_meV_per_atom": 79, "band_gap_eV": 3.95, "band_gap_with_spin_orbit_eV": 3.85, "magnetic_order": "none"}, "notes_on_the_results": {"on_the_method": {"known_error": "In our tests on 35 oxides of early transition metals to which it gave over 4 eV, HSE06's gap was always wider than the measured one, mostly an edge of absorption, by 1.0 eV on average."}}, "run_times": {"this_property": ["HSE06 single point with band energies, 2 runs (22 atoms, 3×3×3 k-mesh): 27 s (bands at 7 k-points) and 28 s (bands at 3 k-points) on 16 vCPUs (AMD EPYC).", "HSE06+SOC single point with band energies (22 atoms, 3×3×3 k-mesh, bands at 3 k-points): 4.3 min on 16 vCPUs (AMD EPYC).", "Together these used 84 vCPU-minutes."]}}